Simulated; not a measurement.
{"material": "I4/mcm Mo₅Si₃(110) on P-4m2 AlInP₂(112) [zincblende (110)]", "family": "metals on semiconductors and insulators", "design": {"substrate": "AlInP2", "film": "Mo5Si3", "fit": 1}, "method": "One abrupt interface between two stoichiometric slabs in vacuum, at 0 K, with the film strained to the substrate. Indices are on the axes of each space group's standard setting. Each crystal was relaxed beforehand in r²SCAN+rVV10 in VASP. The learned potential PET-MAD ranked its faces and endings, and with D3 chose the arrangement, and but for magnetic metals and some other magnets set the film's thinning and inner displacements and each slab's far face, which DFT holds as they are. r²SCAN+rVV10 in our DFT code (PAW, 480 eV, dipole correction) relaxed up to 6 Å on each side of the interface, and the same atoms of each slab alone, for up to three pairs of endings. The values are those of the pair with the highest work of separation less the cost of its two cuts, which is the potential's less what the bare slabs gain in DFT. Band edges are those of the unstrained bulk crystals in HSE06, plus any spin–orbit shift from r²SCAN in VASP, lined up by the atoms' potentials in each slab's middle, and followed to the interface along any field there.", "check_against_measurements": {"summary": "The barriers were compared with published measurements on 249 pairs, whatever face was measured and with a pair's two barriers related by its measured gap, and were 0.45 eV off for electrons and 0.53 for holes (root mean square), with the largest misses on wide gaps. Their differences between two substrates under one metal beat predicting none, though for electrons only narrowly without the gaps of over 5 eV, but those between two metals on one substrate didn't: they were 0.44 eV off against 0.38, though 70% of those measured at 0.2 eV or more had the right sign. The works were compared with those of 62 pairs, mostly from liquid drops on ceramics or glass and then raised by 28% (the median by which the solid metals' calculated surface energies exceed their liquids' measured surface tensions), and were 0.76 J/m² too high on average, most of all on nitrides, SiC and diamond, and their differences were worse than predicting none (1.04 against 0.54 J/m²). The dipole is unchecked. Where two metals' barriers were calculated to differ by 0.65 eV or more, the measured difference was typically a third of that, so a ranking of metals is the calculation's, and may not hold in real contacts. The 25 electron barriers that were calculated at 0.6 eV or less, with 1.5 eV or more for holes, were 0.5 eV too low on average. About a fifth of the library was added after this comparison: most of its magnets, ordered alloys and semimetals, every crystal of over 24 atoms, and those with Pr, Nd or a noble gas. Eleven electron barriers with those metals, seven of them Cr's, were then 0.77 eV off, or 0.43 without Cr on BN, which was 2.2 eV too low. Three more were stopped unfinished.", "properties": {"electron barrier": {"bar": "missed, with an error in a change of substrate of 0.63 eV, against a bar of 0.40 and 1.31 for predicting no change", "least_change_taken_as_resolved": "0.65 eV"}, "hole barrier": {"bar": "missed, with an error in a change of substrate of 0.80 eV, against a bar of 0.40 and 1.71 for predicting no change", "least_change_taken_as_resolved": "0.8 eV"}}, "failed": {"a barrier's change between two metals on one substrate": "an error of 0.44 eV, against a bar of 0.40 and 0.38 for predicting no change", "work of separation": "an error in a change of 1.04 J/m², against a bar of 0.45 and 0.54 for predicting no change"}}, "known_limit": "Against measurements of liquid metals on crystals with a gap, this method's works of separation did worse than predicting no change. They are those of ideal, clean faces, and can be many times the measured ones, above all on diamond, SiC and nitrides.", "warnings": ["AlInP₂ is a small ordered cell, which stands for a crystal whose mixed atoms are usually disordered. Its gap and band edges may differ from a random one's by a few tenths of an eV.", "Nothing tests how far the two crystals would react in time, or whether this interface could be grown. Other faces, endings or oxygen contents can give very different values."], "caution": "Some of these results are doubtful; see the notes after them.", "substrate": {"formula": "AlInP2", "space_group": "P-4m2", "lattice_lengths_A": [4.0, 4.0, 5.688], "face": "(112)", "cells_in_the_ending": 1, "outer_planes_before_relaxing": "AlInP₂, AlInP₂ at 2.1 Å", "on_the_relaxed_bare_face": "each element's outermost atom lies at a depth of 0.0 Å for P, 0.7 Å for In and 0.8 Å for Al", "hse06_gap_eV": 2.19, "r2scan_rvv10_gap_without_spin_orbit_coupling_eV": 1.84, "spin_orbit_coupling_included": true, "bare_ionisation_energy_eV": 5.84, "bare_electron_affinity_eV": 3.65}, "film": {"formula": "Mo5Si3", "space_group": "I4/mcm", "lattice_lengths_A": [9.634, 9.634, 4.892], "face": "(110)", "cells_in_the_ending": 1, "outer_planes_before_relaxing": "Mo₂Si, Mo₂ at 1.0 Å, Mo₂Si₂ at 2.4 Å", "on_the_relaxed_bare_face": "each element's outermost atom lies at a depth of 0.0 Å for Si and 0.2 Å for Mo", "note": "The lattice lengths are the unstrained crystal's, and the bare levels the strained film's.", "bare_work_function_eV": 4.5}, "fit": "4 cells of Mo₅Si₃(110) on 3 of AlInP₂(112), with [001] along [20-1], in 136.1 Å² and 236 atoms; the film is strained by +1.8% and +0.3% in the plane and −0.7% along its normal", "values": {"electron_barrier_eV": 1.18, "hole_barrier_eV": 1.01, "work_of_separation_J_per_m2": 2.53, "shortest_distance_across_A": 2.28, "interface_dipole_eV": -0.33}, "standard_errors": {}, "definitions": {"electron_barrier_eV": "The substrate's conduction edge less the Fermi level.", "hole_barrier_eV": "The Fermi level less the substrate's valence edge.", "work_of_separation_J_per_m2": "The energy to part the interface into two relaxed slabs, with the film still strained.", "shortest_distance_across_A": "The shortest distance between an atom of the substrate and one of the film.", "interface_dipole_eV": "How far joining raises the film's levels against the substrate's, from where a common vacuum level puts them."}, "search": ["the learned potential PET-MAD, with D3's dispersion, relaxed 30 placings of 3 pairs of endings, and has a work of separation of 2.60 J/m² for this one", "AlInP₂ ends, before relaxing and in one cell of its face, in AlInP₂, AlInP₂ at 2.1 Å", "Mo₅Si₃ ends, before relaxing and in one cell of its face, in Mo₂Si, Mo₂ at 1.0 Å, Mo₂Si₂ at 2.4 Å", "AlInP₂'s indices are on its ordered cell's axes, and its (112) is the (110) face of its parent zincblende"], "other_endings": ["in the same DFT with Mo₅Si₃ ending in Si, Mo₂Si at 1.0 Å, Mo₂ at 2.0 Å (the cut goes through a plane of Si₂, and leaves it partly filled, with Si), which ranks 0.94 J/m² behind: electron barrier 1.00 eV, hole barrier 1.19 eV, dipole +0.22 eV and work of separation 1.70 J/m², with a bare work function of 4.87 eV for Mo₅Si₃ and Si–P nearest across (its joined cell's furthest atom, of P, moved 2.27 Å; less sure, for a rearranged joined cell and the start of a reaction or of mixing)", "in the same DFT with Mo₅Si₃ ending in Si₂, Mo₂Si at 1.0 Å, Mo₂ at 2.0 Å, which ranks 1.29 J/m² behind: electron barrier 0.88 eV, hole barrier 1.30 eV, dipole +0.38 eV and work of separation 1.25 J/m², with a bare work function of 4.91 eV for Mo₅Si₃ and Si–P nearest across (its joined cell's furthest atom, of In, moved 0.93 Å)"], "bonding": "shortest distance across 2.28 Å (Si–P, the film's atom first); contacts within 1.17 times their covalent radii and 0.7 Å of both atoms' shortest: Si–P 0.7 per nm² at 2.28 Å, Mo–P 14.0 per nm² at 2.43–2.83 Å, Si–Al 1.5 per nm² at 2.49–2.51 Å, Mo–Al 5.9 per nm² at 2.74–2.99 Å, Mo–In 5.1 per nm² at 2.77–3.04 Å, Si–In 1.5 per nm² at 2.87–2.90 Å", "structure": {"cell_A": [[5.656, 8.022, 0.0], [-11.313, 8.022, 0.0], [0.0, 0.0, 44.8]], "symbols": "P In Al P P In Al P P In Al P P In Al P P In Al P P In Al P P In Al P P In Al P P In Al P P In Al P P In Al P P In Al P P In Al P P In Al P P In Al P P In Al P P In Al P P In Al P P In Al P P In Al P P In Al P P In Al P P In Al P P In Al P P In Al P P In Al P P In Al P Si Si Mo Mo Si Mo Mo Mo Mo Si Si Mo Mo Si Mo Mo Si Si Mo Mo Si Mo Mo Mo Mo Si Si Mo Mo Si Mo Mo Si Si Mo Mo Si Mo Mo Mo Mo Si Si Mo Mo Si Mo Mo Si Si Mo Mo Si Mo Mo Mo Mo Si Si Mo Mo Si Mo Mo Si Si Mo Mo Si Mo Mo Mo Mo Si Si Mo Mo Si Mo Mo Si Si Mo Mo Si Mo Mo Mo Mo Si Si Mo Mo Si Mo Mo Si Si Mo Mo Si Mo Mo Mo Mo Si Si Mo Mo Si Mo Mo Si Si Mo Mo Si Mo Mo Mo Mo Si Si Mo Mo Si Mo Mo", "substrate_atoms": 108, "positions_from_the_learned_potential_A": [[-7.13, 5.84, 7.18], [5.26, 7.99, 7.86], [-0.42, 11.93, 7.9], [-1.68, 10.06, 7.34], [-4.26, 11.87, 9.38], [-2.83, 13.96, 9.35], [-2.84, 9.97, 9.4], [-4.23, 8.04, 9.57], [-1.43, 9.88, 11.35], [-5.68, 11.98, 11.5], [-5.67, 15.98, 11.49], [-7.11, 6.05, 11.52], [-9.9, 7.88, 13.38], [-2.83, 9.97, 13.47], [-2.83, 13.98, 13.47], [-4.24, 12.07, 13.56], [-7.07, 5.88, 15.38], [-5.66, 16.0, 15.47], [-5.66, 11.99, 15.47], [-1.41, 10.07, 15.56], [-4.24, 11.91, 17.39], [-2.83, 14.0, 17.48], [-2.83, 9.99, 17.48], [-4.24, 8.08, 17.57], [-1.43, 9.87, 19.47], [-5.64, 11.95, 19.48], [5.6, 8.05, 19.42], [-7.09, 6.08, 19.58], [-9.98, 7.96, 21.31], [-2.58, 9.96, 21.81], [-3.02, 14.02, 21.34], [-4.26, 11.98, 21.61], [-7.83, 5.88, 23.5], [-6.04, 8.6, 22.86], [-5.78, 11.91, 23.46], [-0.91, 10.07, 24.17], [-7.13, 13.87, 7.18], [-0.39, 7.99, 7.86], [-6.08, 11.93, 7.9], [-7.33, 10.06, 7.34], [1.39, 3.85, 9.38], [2.83, 5.94, 9.35], [-8.5, 9.97, 9.4], [-9.89, 8.04, 9.57], [-7.09, 9.88, 11.35], [-0.03, 3.96, 11.5], [-0.02, 7.96, 11.49], [4.2, 6.05, 11.52], [1.41, 7.88, 13.38], [-8.48, 9.97, 13.47], [2.83, 5.96, 13.47], [1.41, 4.05, 13.56], [-7.07, 13.9, 15.38], [-0.0, 7.98, 15.47], [0.0, 3.97, 15.47], [-7.07, 10.07, 15.56], [1.41, 3.89, 17.39], [2.83, 5.98, 17.48], [-8.48, 9.99, 17.48], [-9.9, 8.08, 17.57], [-7.08, 9.9, 19.33], [0.01, 3.99, 19.51], [0.04, 7.96, 19.53], [-7.01, 14.11, 19.6], [1.32, 7.81, 21.56], [-8.29, 9.86, 21.58], [2.98, 6.1, 21.59], [1.78, 4.07, 21.41], [-6.94, 13.99, 23.84], [-10.78, 7.95, 23.67], [0.65, 3.98, 23.41], [-9.16, 10.2, 24.4], [-1.48, 5.84, 7.18], [-6.05, 7.99, 7.86], [-0.42, 3.91, 7.9], [-1.68, 2.04, 7.34], [-4.26, 3.85, 9.38], [-2.83, 5.94, 9.35], [2.82, 9.97, 9.4], [1.42, 8.04, 9.57], [-1.43, 1.86, 11.35], [-0.03, 11.98, 11.5], [-5.67, 7.96, 11.49], [-1.46, 6.05, 11.52], [-4.24, 7.88, 13.38], [2.83, 9.97, 13.47], [-2.83, 5.96, 13.47], [-4.24, 4.05, 13.56], [-1.41, 5.88, 15.38], [-5.66, 7.98, 15.47], [0.0, 11.99, 15.47], [-1.41, 2.05, 15.56], [-4.24, 3.89, 17.39], [-2.83, 5.98, 17.48], [2.83, 9.99, 17.48], [1.41, 8.08, 17.57], [-1.46, 1.91, 19.41], [-0.06, 11.98, 19.47], [-5.69, 8.01, 19.39], [-1.44, 6.07, 19.6], [-4.26, 7.99, 21.25], [2.69, 9.95, 21.48], [-2.95, 6.04, 21.53], [-4.33, 4.1, 21.57], [-3.56, 6.19, 24.33], [-0.87, 6.9, 23.05], [-5.03, 4.14, 23.85], [-1.52, 2.97, 23.32], [-6.4, 14.17, 37.62], [-10.64, 8.16, 37.62], [-8.22, 7.95, 36.61], [-6.0, 6.37, 36.62], [-2.87, 13.17, 36.62], [-0.91, 11.78, 35.64], [-4.82, 14.56, 35.64], [-7.82, 6.15, 34.26], [-6.4, 8.16, 34.26], [-9.02, 8.5, 34.27], [-5.2, 5.8, 34.27], [-4.86, 14.58, 32.92], [-0.87, 11.76, 32.92], [-2.87, 13.17, 32.01], [-5.98, 6.35, 31.89], [-8.24, 7.96, 31.89], [-10.64, 8.16, 30.9], [-6.4, 14.18, 30.89], [-3.99, 13.97, 29.9], [-1.74, 12.38, 29.91], [-7.13, 7.14, 29.8], [-5.13, 5.75, 28.88], [-9.1, 8.55, 28.86], [-6.41, 8.15, 27.54], [-7.81, 6.15, 27.49], [-4.79, 14.5, 27.52], [-0.96, 11.78, 27.56], [-9.12, 8.51, 26.18], [-5.15, 5.71, 26.19], [-7.07, 7.22, 25.18], [-1.69, 12.26, 25.22], [-3.96, 13.82, 25.24], [-2.16, 8.16, 37.62], [-0.75, 10.16, 37.62], [1.68, 9.95, 36.61], [3.9, 8.37, 36.62], [1.38, 7.16, 36.62], [3.33, 5.77, 35.64], [-0.58, 8.54, 35.64], [2.08, 8.16, 34.26], [-2.16, 2.14, 34.26], [0.88, 10.51, 34.27], [4.7, 7.81, 34.27], [-0.62, 8.57, 32.92], [3.37, 5.74, 32.92], [1.38, 7.15, 32.01], [3.92, 8.36, 31.89], [1.66, 9.97, 31.89], [-0.75, 10.17, 30.9], [-2.16, 8.16, 30.89], [0.25, 7.97, 29.93], [2.51, 6.35, 29.91], [2.81, 9.18, 29.83], [4.77, 7.74, 28.85], [0.81, 10.57, 28.88], [-2.14, 2.14, 27.55], [2.1, 8.18, 27.59], [-0.53, 8.53, 27.58], [3.28, 5.8, 27.53], [0.86, 10.65, 26.13], [4.74, 7.72, 26.13], [2.78, 9.15, 25.24], [2.46, 6.47, 25.28], [0.31, 8.13, 25.28], [-9.23, 10.16, 37.62], [-7.82, 12.17, 37.62], [-5.39, 11.96, 36.61], [-3.17, 10.38, 36.62], [-5.69, 9.16, 36.62], [-3.74, 7.77, 35.64], [-7.65, 10.55, 35.64], [-4.99, 10.16, 34.26], [-3.58, 12.17, 34.26], [-6.19, 12.51, 34.27], [-2.37, 9.82, 34.27], [-7.69, 10.57, 32.92], [-3.7, 7.75, 32.92], [-5.69, 9.16, 32.01], [-3.15, 10.36, 31.89], [-5.41, 11.97, 31.89], [-7.82, 12.17, 30.9], [-9.23, 10.17, 30.89], [-6.83, 9.96, 29.89], [-4.58, 8.36, 29.92], [-4.29, 11.16, 29.82], [-2.3, 9.76, 28.88], [-6.27, 12.58, 28.84], [-3.57, 12.15, 27.55], [-5.01, 10.18, 27.55], [-7.61, 10.53, 27.5], [-3.79, 7.81, 27.59], [-6.27, 12.58, 26.12], [-2.3, 9.68, 26.14], [-4.21, 11.09, 25.26], [-4.53, 8.3, 25.3], [-6.79, 9.97, 25.17], [-4.99, 4.15, 37.62], [-3.57, 6.15, 37.62], [-1.15, 5.94, 36.61], [1.07, 4.36, 36.62], [-1.45, 3.15, 36.62], [0.51, 1.76, 35.64], [-3.41, 4.53, 35.64], [-0.74, 4.14, 34.26], [0.67, 6.15, 34.26], [-1.95, 6.5, 34.27], [1.87, 3.8, 34.27], [-3.44, 4.56, 32.92], [0.54, 1.73, 32.92], [-1.45, 3.14, 32.01], [1.09, 4.35, 31.89], [-1.17, 5.95, 31.89], [-3.57, 6.16, 30.9], [-4.99, 4.15, 30.89], [-2.57, 3.95, 29.92], [-0.32, 2.35, 29.91], [-0.06, 5.11, 29.81], [1.96, 3.75, 28.86], [-2.02, 6.55, 28.88], [0.66, 6.18, 27.61], [-0.73, 4.16, 27.48], [-3.35, 4.51, 27.58], [0.46, 1.79, 27.57], [-2.04, 6.6, 26.18], [1.91, 3.81, 26.17], [0.05, 5.47, 25.28], [-0.31, 2.18, 25.23], [-2.62, 3.98, 25.22]], "relaxed_positions_A": [[-7.13, 5.84, 7.18], [5.26, 7.99, 7.86], [-0.42, 11.93, 7.9], [-1.68, 10.06, 7.34], [-4.26, 11.87, 9.38], [-2.83, 13.96, 9.35], [-2.84, 9.97, 9.4], [-4.23, 8.04, 9.57], [-1.43, 9.88, 11.35], [-5.68, 11.98, 11.5], [-5.67, 15.98, 11.49], [-7.11, 6.05, 11.52], [-9.9, 7.88, 13.38], [-2.83, 9.97, 13.47], [-2.83, 13.98, 13.47], [-4.24, 12.07, 13.56], [-7.07, 5.88, 15.38], [-5.66, 16.0, 15.47], [-5.66, 11.99, 15.47], [-1.41, 10.07, 15.56], [-4.24, 11.91, 17.39], [-2.83, 14.0, 17.48], [-2.83, 9.99, 17.48], [-4.24, 8.08, 17.57], [-1.43, 9.87, 19.47], [-5.63, 11.95, 19.49], [5.62, 8.07, 19.43], [-7.1, 6.08, 19.59], [-9.99, 7.98, 21.36], [-2.59, 9.95, 21.79], [-3.05, 14.02, 21.34], [-4.26, 11.98, 21.63], [-7.81, 5.84, 23.5], [-6.03, 8.54, 22.89], [-5.76, 11.95, 23.5], [-0.97, 10.01, 24.12], [-7.13, 13.87, 7.18], [-0.39, 7.99, 7.86], [-6.08, 11.93, 7.9], [-7.33, 10.06, 7.34], [1.39, 3.85, 9.38], [2.83, 5.94, 9.35], [-8.5, 9.97, 9.4], [-9.89, 8.04, 9.57], [-7.09, 9.88, 11.35], [-0.03, 3.96, 11.5], [-0.02, 7.96, 11.49], [4.2, 6.05, 11.52], [1.41, 7.88, 13.38], [-8.48, 9.97, 13.47], [2.83, 5.96, 13.47], [1.41, 4.05, 13.56], [-7.07, 13.9, 15.38], [0.0, 7.98, 15.47], [0.0, 3.97, 15.47], [-7.07, 10.07, 15.56], [1.41, 3.89, 17.39], [2.83, 5.98, 17.48], [-8.48, 9.99, 17.48], [-9.9, 8.08, 17.57], [-7.07, 9.9, 19.33], [0.03, 4.01, 19.53], [0.04, 7.96, 19.51], [-6.98, 14.12, 19.58], [1.39, 7.85, 21.51], [-8.24, 9.84, 21.59], [3.01, 6.11, 21.55], [1.85, 4.08, 21.38], [-6.97, 14.0, 23.93], [-10.83, 8.03, 23.72], [0.81, 3.98, 23.42], [-9.17, 10.2, 24.39], [-1.48, 5.84, 7.18], [-6.05, 7.99, 7.86], [-0.42, 3.91, 7.9], [-1.68, 2.04, 7.34], [-4.26, 3.85, 9.38], [-2.83, 5.94, 9.35], [2.82, 9.97, 9.4], [1.42, 8.04, 9.57], [-1.43, 1.86, 11.35], [-0.03, 11.98, 11.5], [-5.67, 7.96, 11.49], [-1.46, 6.05, 11.52], [-4.24, 7.88, 13.38], [2.83, 9.97, 13.47], [-2.83, 5.96, 13.47], [-4.24, 4.05, 13.56], [-1.41, 5.88, 15.38], [-5.66, 7.98, 15.47], [0.0, 11.99, 15.47], [-1.41, 2.05, 15.56], [-4.24, 3.89, 17.39], [-2.83, 5.98, 17.48], [2.83, 9.99, 17.48], [1.41, 8.08, 17.57], [-1.45, 1.93, 19.41], [-0.05, 11.98, 19.48], [-5.69, 8.01, 19.4], [-1.45, 6.07, 19.63], [-4.26, 7.99, 21.26], [2.76, 10.01, 21.51], [-2.94, 6.04, 21.61], [-4.33, 4.11, 21.6], [-3.56, 6.2, 24.33], [-0.74, 6.99, 22.96], [-4.99, 4.1, 23.88], [-1.44, 3.19, 23.26], [-6.43, 14.16, 37.66], [-10.68, 8.15, 37.66], [-8.25, 7.93, 36.66], [-6.03, 6.35, 36.66], [-2.9, 13.16, 36.66], [-0.94, 11.77, 35.68], [-4.86, 14.55, 35.68], [-7.85, 6.14, 34.3], [-6.43, 8.15, 34.3], [-9.05, 8.49, 34.31], [-5.23, 5.79, 34.31], [-4.89, 14.57, 32.96], [-0.9, 11.75, 32.96], [-2.9, 13.16, 32.05], [-6.01, 6.34, 31.93], [-8.27, 7.95, 31.93], [-10.68, 8.15, 30.94], [-6.43, 14.16, 30.93], [-4.04, 13.96, 29.91], [-1.77, 12.37, 29.95], [-7.15, 7.13, 29.82], [-5.15, 5.73, 28.91], [-9.13, 8.56, 28.89], [-6.42, 8.14, 27.57], [-7.83, 6.14, 27.51], [-4.81, 14.5, 27.53], [-1.02, 11.79, 27.6], [-9.12, 8.51, 26.19], [-5.19, 5.7, 26.21], [-7.08, 7.19, 25.19], [-1.69, 12.26, 25.26], [-3.89, 13.85, 25.26], [-2.19, 8.14, 37.66], [-0.78, 10.15, 37.66], [1.65, 9.94, 36.66], [3.87, 8.36, 36.66], [1.34, 7.14, 36.66], [3.3, 5.75, 35.68], [-0.61, 8.53, 35.68], [2.05, 8.14, 34.3], [-2.19, 2.13, 34.3], [0.85, 10.49, 34.31], [4.66, 7.8, 34.31], [-0.65, 8.56, 32.96], [3.34, 5.73, 32.96], [1.35, 7.14, 32.05], [3.89, 8.35, 31.93], [1.63, 9.95, 31.93], [-0.78, 10.15, 30.94], [-2.19, 8.15, 30.93], [0.22, 7.96, 29.97], [2.48, 6.33, 29.93], [2.78, 9.16, 29.85], [4.75, 7.72, 28.87], [0.77, 10.56, 28.88], [-2.18, 2.13, 27.58], [2.06, 8.16, 27.62], [-0.57, 8.48, 27.62], [3.25, 5.8, 27.55], [0.81, 10.61, 26.22], [4.67, 7.72, 26.14], [2.72, 9.16, 25.27], [2.36, 6.46, 25.33], [0.21, 8.11, 25.34], [-9.26, 10.15, 37.66], [-7.85, 12.16, 37.66], [-5.42, 11.94, 36.66], [-3.2, 10.37, 36.66], [-5.73, 9.15, 36.66], [-3.77, 7.76, 35.68], [-7.68, 10.54, 35.68], [-5.02, 10.15, 34.3], [-3.61, 12.16, 34.3], [-6.22, 12.5, 34.31], [-2.41, 9.8, 34.31], [-7.72, 10.56, 32.96], [-3.73, 7.74, 32.96], [-5.73, 9.15, 32.05], [-3.18, 10.35, 31.93], [-5.44, 11.96, 31.93], [-7.85, 12.16, 30.94], [-9.26, 10.15, 30.93], [-6.86, 9.97, 29.92], [-4.61, 8.34, 29.96], [-4.32, 11.15, 29.83], [-2.32, 9.74, 28.92], [-6.3, 12.58, 28.85], [-3.59, 12.14, 27.57], [-5.02, 10.16, 27.56], [-7.61, 10.51, 27.51], [-3.8, 7.83, 27.62], [-6.26, 12.58, 26.19], [-2.3, 9.71, 26.19], [-4.22, 11.08, 25.27], [-4.58, 8.3, 25.33], [-6.79, 9.91, 25.18], [-5.02, 4.13, 37.66], [-3.6, 6.14, 37.66], [-1.18, 5.93, 36.66], [1.04, 4.35, 36.66], [-1.48, 3.13, 36.66], [0.48, 1.74, 35.68], [-3.44, 4.52, 35.68], [-0.78, 4.13, 34.3], [0.64, 6.14, 34.3], [-1.98, 6.48, 34.31], [1.84, 3.79, 34.31], [-3.48, 4.54, 32.96], [0.51, 1.72, 32.96], [-1.48, 3.13, 32.05], [1.06, 4.33, 31.93], [-1.2, 5.94, 31.93], [-3.6, 6.14, 30.94], [-5.02, 4.14, 30.93], [-2.62, 3.94, 29.94], [-0.33, 2.33, 29.93], [-0.08, 5.11, 29.84], [1.94, 3.72, 28.88], [-2.06, 6.55, 28.92], [0.64, 6.15, 27.62], [-0.76, 4.14, 27.55], [-3.37, 4.5, 27.59], [0.41, 1.75, 27.58], [-2.07, 6.57, 26.22], [1.85, 3.78, 26.22], [-0.05, 5.39, 25.29], [-0.38, 2.29, 25.27], [-2.59, 3.97, 25.27]], "largest_force_eV_per_A": 0.068}, "notes_on_the_results": {"warnings": ["The joined cell has rearranged, moving an atom of P in AlInP₂ by 2.4 Å, and another search could end elsewhere.", "The crystals have begun to react or mix, and the values include that. These atoms have lost at least half of their shortest bonds to their own crystal, and are bonded to the other: 1 P of AlInP₂ (from In to Si)."]}, "run_times": ["structure search with the learned potential PET-MAD and D3 (236 atoms): 837 s on 16 vCPUs (AMD EPYC).", "r²SCAN+rVV10 potentials and edges of a bulk crystal in our DFT code (4 atoms): 5 s on 16 vCPUs (AMD EPYC).", "HSE06 band edges of a bulk crystal in our DFT code (4 atoms): 7 s on 16 vCPUs (AMD EPYC).", "r²SCAN+rVV10 relaxation of a slab in our DFT code, 7 runs (108 to 236 atoms): 62 to 672 s each on 16 vCPUs (AMD EPYC).", "r²SCAN+rVV10 single point of a slab in our DFT code, 3 runs (236 atoms): 172 to 315 s each on 60 vCPUs (AMD EPYC, Intel Xeon).", "r²SCAN+rVV10 single point of a slab in our DFT code, 4 runs (108 to 128 atoms): 54 to 148 s each on 16 vCPUs (AMD EPYC)."]}